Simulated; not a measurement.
{"property": "local vibrational modes of a defect", "host": "α-quartz SiO₂", "formula": "SiO2", "defect": "F on a site of O paired with an interstitial F", "symbol": "F_O–F_i", "charge": "0", "space_group_of_the_host": "P3_221", "series": ["Local modes of F on a site of O paired with another defect, in α-quartz SiO₂", "Local modes of F_O–F_i in α-quartz SiO₂, by charge", "Local modes of F_O–F_i(0) across hosts"], "method": "Every value is calculated by DFT, and not measured, in the plane-wave PAW program VASP 6.6.1, and is in the meta-GGA r²SCAN unless it's under another method's name. The cell has 72 sites, on the lattice of r²SCAN in our DFT code, with one mean-value k-point, a cutoff of 500 eV and the PAW files F_GW_new, O_GW_new and Si. Each run began with a rough one in PBEsol. The form and spin that it starts from were the lowest at this charge in HSE06, in a search of many sites, shapes and spins in our DFT code, on an earlier build, in which this charge is stable for some Fermi levels. That leaves out states whose carrier spreads into the host's bands. Such a search misses a lower form in about 4% of cases. r²SCAN relaxed that start, and moved each light atom (F#2 and F#1) by ±0.02 Å along three axes. The other force constants began as the perfect supercell's in r²SCAN, with guessed springs for new bonds. Those that a local mode needs were then calculated, by further moves along it, until at least 95% of it lay along calculated moves. That analysis is by our own code. To compare methods, the screened hybrid HSE06 and the GGAs PBEsol and RPBE were each set to relax the defect in that cell, and to move it there along the highest of those modes, up to three (only the highest of a degenerate set), allowing for a small change in their shape. All keep that one lattice. Each method's own would change its values. There is no dispersion term, spin–orbit coupling, temperature or zero-point expansion of the lattice.", "lab_check": "For modes of heavier atoms, r²SCAN passed a check against 45 measured lines in semiconductors, with none in an oxide. It found no mode for one. Its harmonic values of the rest were 2.0% off on average and 9% at worst, and its changes between defects in one host were 8% off, with the right sign in 269 of the 270 that were over 3%. HSE06 was about 2% off, and PBEsol and RPBE 3 to 4% too low. Over both H and heavier atoms, 45 isotope shifts were 4.6% off. Most of the measured lines were read in abstracts, reviews and tables, and no mode in a gap of the host's bands was among them.", "known_error": "In 95 defects in oxides, nitrides and other crystals with wide gaps, a cell of about twice this size changed local modes by 0.5% on average and 2.6% at most, but for one that relaxed otherwise. A 2×2×2 k-mesh changed those of about 120 defects by 0.2% on average and 3% at most. Harder PAW files at 950 eV changed 115 defects' modes by 0.5% on average and 7% at most. Moving every atom changed three defects' by at most 0.2%. A mode near a band's edge can count as local in one cell and not in another, and one can be missed if it's weakly localised, above all in a gap, or if it lies mostly on a displaced neighbour. Under 1,000 cm⁻¹ HSE06's values, which come from its forces, are now and then rough. ", "definitions": "A local mode here lies outside the perfect crystal's phonon bands (over 1% above their top, or in a gap and 2.5% clear of them), and has at least 30% of its kinetic energy on the light atoms and their neighbours. The defect's other atoms may have modes of their own, which are given apart, and only where they were calculated and lie over 2% above the bands. The point group is that of the atoms within about 3 Å of the defect, to 0.05 Å. Modes that it makes degenerate are given as one, at their mean, since the cell's shape and its k-points can split them, and can lower the point group too. Wavenumbers are harmonic unless they're called anharmonic, and are for each element's commonest isotope. Whether a mode shows in infrared absorption or Raman scattering isn't calculated. A light atom's force constants and own wavenumbers are with every other atom held, along its three principal axes, and aren't lines of a spectrum. Its quartiles are those of the wavenumbers among which its kinetic energy along that axis is shared once all atoms move. Inside the host's bands these are rough, since they rest mostly on the perfect crystal's force constants, and are no sharp lines. A small v is a vacancy.", "structure_in_r²SCAN": {"shape": "One F lies 0.48 Å from a 2-fold site of O, with 1 Si at 1.59 Å. One F lies between the sites, with 1 Si at 1.58 Å. Those two atoms are 4.26 Å apart.", "point_group": "C1", "atoms_Å": {"F#1": "0.000 0.000 0.000", "F#2": "-3.361 -1.597 -2.078", "Si#3": "-2.201 -0.876 -1.281", "Si#4": "0.906 -0.874 0.971", "O#5": "-0.921 -1.663 -1.805"}, "largest_force_left_eV/Å": 0.009}, "electrons_in_r²SCAN": {"net_spin_μB": 0, "least_gap_within_one_spin_at_the_k_point_eV": 7.13, "energies_of_other_net_spins_above_it_unrelaxed_eV": {"2 μB": 7.14}}, "top_of_the_host's_phonon_bands_in_r²SCAN": "1226 cm⁻¹, from the force constants of a perfect cell of 144 sites. Those lack the long-range field of the longest longitudinal optical waves, which may lie higher, or in a gap. Without that field a gap among the optical bands can also close, and a mode in it then isn't listed.", "local_modes": [{"r²SCAN_wavenumber_cm⁻¹": 937, "degeneracy": 1, "lies": "in the gap between the host's phonon bands, from 861 to 1062 cm⁻¹", "motion": "It mainly stretches Si#3–F#2.", "shares_of_its_kinetic_energy": {"F#2": 0.41, "Si#3": 0.34, "F#1": 0.08, "Si#4": 0.07}, "moves_for_a_longest_of_1": {"F#1": "0.26 -0.22 0.26", "F#2": "-0.74 -0.45 -0.49", "Si#3": "0.55 0.33 0.39", "Si#4": "-0.21 0.17 -0.21", "O#5": "-0.09 0.01 -0.01"}, "changes_of_bonds_with_those_moves": {"F#2–Si#3": 1.75, "F#1–Si#4": -0.77}, "direction_of_F#2's_move": "61° from the c axis", "isotopes_in_r²SCAN": [{"change": "³⁰Si in place of ²⁸Si at Si#3", "wavenumber_cm⁻¹": 927, "shift_cm⁻¹": -10.2}], "by_method_cm⁻¹": {"r²SCAN": 937, "HSE06": 951, "PBEsol": 916, "RPBE": 908}, "methods'_range_as_%_of_their_mean": 4.6}, {"r²SCAN_wavenumber_cm⁻¹": 899, "degeneracy": 1, "lies": "in the gap between the host's phonon bands, from 861 to 1062 cm⁻¹, but so near them that the longest longitudinal optical waves, which the cell lacks, may reach it", "shares_of_its_kinetic_energy": {"Si#4": 0.36, "F#1": 0.36, "F#2": 0.1, "Si#3": 0.05}, "moves_for_a_longest_of_1": {"F#1": "-0.56 0.55 -0.62", "F#2": "-0.39 -0.24 -0.26", "Si#3": "0.20 0.13 0.19", "Si#4": "0.46 -0.45 0.52"}, "changes_of_bonds_with_those_moves": {"F#2–Si#3": 0.83, "F#1–Si#4": 1.83}, "direction_of_F#1's_move": "52° from the c axis", "isotopes_in_r²SCAN": [{"change": "³⁰Si in place of ²⁸Si at Si#4", "wavenumber_cm⁻¹": 888, "shift_cm⁻¹": -11.4}], "by_method_cm⁻¹": {"r²SCAN": 899, "HSE06": 912, "PBEsol": 881, "RPBE": 869}, "methods'_range_as_%_of_their_mean": 4.8}], "light_atoms_in_r²SCAN": [{"atom": "F#2", "neighbours_Å": {"Si#3": 1.581}, "principal_axes": [{"axis": "-0.75 -0.45 -0.49", "force_constant_eV/Å²": 39.1, "own_wavenumber_cm⁻¹": 748, "quartiles_cm⁻¹": [550, 900, 940]}, {"axis": "0.11 -0.81 0.58", "force_constant_eV/Å²": 5.59, "own_wavenumber_cm⁻¹": 283, "quartiles_cm⁻¹": [180, 240, 310]}, {"axis": "-0.66 0.38 0.65", "force_constant_eV/Å²": 4.29, "own_wavenumber_cm⁻¹": 248, "quartiles_cm⁻¹": [160, 210, 260]}]}, {"atom": "F#1", "neighbours_Å": {"Si#4": 1.589}, "principal_axes": [{"axis": "-0.58 0.52 -0.62", "force_constant_eV/Å²": 33.5, "own_wavenumber_cm⁻¹": 693, "quartiles_cm⁻¹": [360, 710, 900]}, {"axis": "0.25 0.84 0.48", "force_constant_eV/Å²": 4.65, "own_wavenumber_cm⁻¹": 258, "quartiles_cm⁻¹": [140, 220, 300]}, {"axis": "0.77 0.12 -0.62", "force_constant_eV/Å²": 3.85, "own_wavenumber_cm⁻¹": 235, "quartiles_cm⁻¹": [110, 180, 300]}]}], "bonds_by_method_Å": {"F#2–Si#3": {"r²SCAN": 1.581, "HSE06": 1.576, "PBEsol": 1.591, "RPBE": 1.596}, "F#1–Si#4": {"r²SCAN": 1.589, "HSE06": 1.585, "PBEsol": 1.598, "RPBE": 1.607}}, "host_crystal": {"primitive_cell_Å": ["4.9192 0.0000 0.0000", "-2.4596 4.2602 0.0000", "0.0000 0.0000 5.4160"], "supercell_matrices": {"72 sites": [[-1, -2, -1], [1, 2, -1], [2, 0, -1]]}}, "run_times": ["r²SCAN relaxation, force constants and local modes, in VASP, in the small cell (73 atoms): 6,767 s on 16 vCPUs (AMD EPYC).", "HSE06 relaxation and displacements, in VASP, in the small cell (73 atoms): 3,994 s on 16 vCPUs (AMD EPYC).", "PBEsol relaxation and displacements, in VASP, in the small cell (73 atoms): 966 s on 16 vCPUs (AMD EPYC).", "RPBE relaxation and displacements, in VASP, in the small cell (73 atoms): 413 s on 16 vCPUs (Intel Xeon).", "r²SCAN single point at another spin, in VASP, in the small cell (73 atoms): 112 s on 16 vCPUs (Intel Xeon)."]}